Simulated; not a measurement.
{"formula": "YMn2GaC", "space_group": "Cmcm", "property": "a calculation that gave no result", "of": {"calculation": "magnetocrystalline anisotropy", "settings": {"functional": "r2SCAN", "self-consistent": false}}, "method": {"name": "magnetocrystalline anisotropy, for the crystal as relaxed in r²SCAN", "program": "dft"}, "notes": ["The remaining notes are on the crystal's structure and ground state.", "r²SCAN can give a metal moments that are too large, or that the real one lacks, and can choose the wrong order."], "structure": {"cell": {"a": 3.805, "b": 10.936, "c": 7.323}, "sites": [["Y", "4c", 0, 0.4561, 0.25], ["Mn", "8f", 0, 0.1654, 0.06], ["Ga", "4c", 0, 0.7374, 0.25], ["C", "4a", 0, 0, 0]], "relaxed_in": "r²SCAN", "starting_structure": "a guess, made by putting other elements into a structure that a learned potential had relaxed, and scaling its cell"}, "ground_state": {"method": "r²SCAN", "program": "dft", "energy_above_hull_meV_per_atom": 58, "magnetic_order": "antiferromagnetic"}, "notes_on_the_results": {"notes": ["The anisotropy is not settled, since spin–orbit coupling cants the spins or mixes the levels too strongly for second variation to hold. Second variation gives K = 26.41 MJ/m³, which isn't given as a value. Spin–orbit coupling is added to the collinear state by second variation. In r²SCAN the spin moments within atomic spheres are Y ±0.03, Mn ±2.55, Ga ±0.05, C ±0.24 μB. The finest k-mesh has 1,296 points, with 168 empty bands and a smearing of 0.1 eV."]}, "run_times": {"this_calculation": ["r²SCAN single point with force-theorem magnetic anisotropy, 2 runs (20 atoms, 162 k-points, spin-polarised): 71 s and 4.5 min (1,296-point k-mesh for the non-self-consistent bands) on 16 vCPUs (AMD EPYC).", "pymatgen, Ewald sums of magnetic dipoles: 1 s on 4 vCPUs (AMD EPYC).", "Together these used 92 vCPU-minutes."]}}